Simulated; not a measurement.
{"property": "nucleation of a metal on a surface: a small cluster, flat against heaped", "metal": "Au", "atoms": 6, "substrate": "TiN(111), with a full layer of NH in the places of the next N", "series": ["Au clusters on TiN(111), with a full layer of NH in the places of the next N, by the number of atoms", "Clusters of 6 atoms on TiN(111), with a full layer of NH in the places of the next N, by the metal", "Clusters of 6 Au atoms, by the substrate"], "slab": "The slab was cut from the bulk crystal, with 7 atomic layers, of which 4 are Ti. The lowest 3 are held at the bulk's places. A held layer of O covers its back. Its cell has 120 atoms. The full, ordered layer is an idealised ending.", "method": "Plane-wave PAW DFT, with a dipole correction, a 3×3 k-mesh and 0.15 eV of Gaussian smearing, from which the energies are extrapolated to none. r²SCAN+rVV10 (cutoff 570 eV) chose the structures. RPBE (510 eV) and PBEsol (510 eV) relaxed those again wherever they give a value, with no wider search. All are on r²SCAN+rVV10's lattice. In the DFT code each final energy had a search for lower electronic states with collinear spins, which doesn't try every magnetic order. There is no spin–orbit, zero-point or thermal term, and no vibrations were calculated. The free atom is in each method's lowest state, which needn't be the real atom's.", "search": "The learned potentials PET-MAD-S v1.6.0 and PET-OMat-S v1.0.0 (with D3) and a third one relaxed 490 random, grown and altered starts, and any that split or came within 4.3 Å of its periodic image was dropped. r²SCAN+rVV10 at 450 eV on a 2×2 k-mesh shifted off Γ began to relax 23 of their low structures, and went on with 7, of which 4 had the full settings. A potential also chose some of the relaxations' steps, but every structure here ends on DFT's own forces (at most 0.06 eV/Å, or 0.08 in the other relaxed methods).", "definitions": "A cluster is heaped if an atom sits on top of others, or stands over 1.2 Å above one and clearly further from the slab, so an upright one counts. Any other is called flat, and can be tilted, puckered or even three-dimensional. Either may be a saddle. One under which a bond of the slab has parted counts apart, as reacted. Reactions, alloying and defects weren't searched for. But for their difference, the energies are of the lower of flat and heaped, and a positive binding is a gain.", "known_errors": "This method missed our own marks against measurements. In r²SCAN+rVV10, dimers' binding on metals had a median error of 47% (0.09 eV; always guessing the measured median gives 34%), too strong in 6 of 14, with the right sign in 10 of 11 changes over 0.1 eV. Lone atoms' binding, nearly all on metals, had a median error of 26% (0.53 eV; always guessing the measured median gives 15%), too strong in 21 of 26, with the right sign in 48 of 62 changes over 0.1 eV. Whether the flat cluster of six is the lower gave the observed wetting in 50 of 59 pairs, and wrongly said 'wets' in 9 and 'does not wet' in 0, while guessing that metals alone are wetted gets 50. No nitride, silica or passivated face was among these. A search of twice the effort from another seed, on 25 random pairs of this sort, ended over 0.1 eV lower for 8 of 129 structures and as much higher for 1 (by at most 1.2 eV, or 11% of that one's binding against free atoms). It found 6 forms that the first hadn't, and missed 3. With a denser mesh (and a metal one layer thicker) or a wider sheet, the binding per atom of 12 clusters of four against free atoms moved by at most 0.09 eV (2%). Heaped less flat moved by at most 0.11 eV (10% of its mean size), but for one case whose new search missed the lowest heap, by 2.0 eV.", "doubts": ["Some of these results are doubtful; see the notes after them."], "energies_eV": {"heaped less flat, for the whole cluster (positive if flat is lower)": {"r²SCAN+rVV10": 0.1, "RPBE": 0.24, "PBEsol": -0.07}, "binding per atom, against lone adatoms": {"r²SCAN+rVV10": 0.79, "RPBE": 0.61, "PBEsol": 0.72}, "binding of the last atom, against a lone adatom": {"r²SCAN+rVV10": 1.19, "RPBE": 1.05, "PBEsol": 1.14}, "energy per atom over the bulk metal": {"r²SCAN+rVV10": 1.31, "RPBE": 0.72, "PBEsol": 1.29}, "binding per atom, against free atoms": {"r²SCAN+rVV10": 2.51, "RPBE": 1.74, "PBEsol": 2.44}, "binding against two clusters, of 4 and 2 atoms": {"r²SCAN+rVV10": 1.76, "RPBE": 1.53, "PBEsol": 1.37}, "binding against two clusters, of 3 and 3 atoms": {"r²SCAN+rVV10": 1.23, "RPBE": 0.69, "PBEsol": 1.19}}, "agreement_on_the_sign": {"heaped less flat, for the whole cluster (positive if flat is lower)": "the methods disagree", "binding per atom, against lone adatoms": "all 3 methods agree"}, "structures_in_r²SCAN+rVV10": {"surface_cell_ang": [[10.35, 0.0], [-5.17, 8.96]], "flat": {"shape": "planar", "raised_atoms": 0, "distances_between_neighbours_ang": [2.63, 2.64, 2.64, 2.64, 2.64, 2.64, 2.74, 2.74, 2.74], "each_atom's_nearest_in_the_slab_ang": ["H 2.36", "H 2.60, H 2.70, H 2.74", "H 2.38", "H 2.39", "H 2.63, H 2.69, H 2.72", "H 2.58, H 2.73, H 2.74"], "heights_over_the_clean_slab's_highest_atom_but_H_ang": [3.18, 3.1, 3.18, 3.18, 3.1, 3.1], "largest_move_of_a_slab_atom_but_H_ang": 0.03, "bader_charge_e": -0.49, "atoms'_Hirshfeld_moments_muB": [0.0, 0.0, 0.0, 0.0, 0.0, 0.0], "moment_of_the_cell_muB": 0.0, "work_function_eV": 4.54, "binding_within_the_cluster_lifted_off_and_frozen_eV": 12.83, "binding_of_that_frozen_cluster_to_the_slab_eV": 2.2, "distance_to_its_periodic_image_ang": 5.1, "atoms_from_its_middle_ang": ["Au 1.34 -0.83 0.04", "Au 2.68 1.44 -0.04", "Au 0.05 1.58 0.04", "Au -1.40 -0.75 0.04", "Au -0.09 -3.04 -0.04", "Au -2.59 1.60 -0.04"], "nearest_slab_atoms_ang": ["H 1.71 -0.02 -2.15", "H -0.87 1.43 -2.15", "H -0.83 -1.53 -2.15", "H -3.43 2.89 -2.11", "H 4.26 1.47 -2.11", "H -0.82 -4.48 -2.11", "H 1.73 2.86 -2.12", "H 1.66 -2.99 -2.12", "H -3.38 0.00 -2.12", "N 1.72 -0.04 -3.17", "N -0.85 1.45 -3.17", "N -0.86 -1.53 -3.17"]}, "heaped": {"shape": "three-dimensional", "raised_atoms": 4, "distances_between_neighbours_ang": [2.61, 2.62, 2.63, 2.63, 2.64, 2.65, 2.7, 2.78, 2.78], "each_atom's_nearest_in_the_slab_ang": ["H 2.44", "H 2.62, H 2.82, H 2.98", "H 2.46", "N 2.20, H 2.36, H 2.44", "H 2.38", "H 2.56, H 2.93"], "heights_over_the_clean_slab's_highest_atom_but_H_ang": [3.25, 3.16, 3.26, 1.99, 3.21, 3.24], "largest_move_of_a_slab_atom_but_H_ang": 0.15, "bader_charge_e": -0.31, "atoms'_Hirshfeld_moments_muB": [0.0, 0.0, 0.0, 0.0, 0.0, 0.0], "moment_of_the_cell_muB": 0.0, "work_function_eV": 4.51, "binding_within_the_cluster_lifted_off_and_frozen_eV": 12.66, "binding_of_that_frozen_cluster_to_the_slab_eV": 2.27, "distance_to_its_periodic_image_ang": 5.2, "atoms_from_its_middle_ang": ["Au 1.28 -0.92 0.23", "Au -1.49 -0.60 0.14", "Au -0.33 -2.98 0.24", "Au -2.25 1.63 -1.03", "Au 0.09 1.59 0.19", "Au 2.70 1.27 0.22"], "nearest_slab_atoms_ang": ["N -3.02 2.52 -2.89", "H -3.60 3.11 -2.28", "H -0.17 0.90 -2.07", "H 2.13 -0.53 -2.02", "H -0.40 -2.02 -2.03", "H 2.16 2.40 -2.01", "H -2.99 -0.64 -2.00", "N -0.37 0.96 -3.07", "H -0.51 -4.95 -1.99", "H 4.73 0.99 -2.00", "N -3.01 -0.54 -3.02", "Ti -2.15 0.99 -4.01", "H -0.41 3.89 -2.01", "H 2.14 -3.43 -2.00"]}}, "lone_adatom": {"binding_against_the_free_atom_eV": {"r²SCAN+rVV10": 1.71, "RPBE": 1.13, "PBEsol": 1.72}, "in_r²SCAN+rVV10": {"each_atom's_nearest_in_the_slab_ang": ["H 2.22, H 2.22, H 2.22"], "heights_over_the_clean_slab's_highest_atom_but_H_ang": [2.69], "largest_move_of_a_slab_atom_but_H_ang": 0.05, "bader_charge_e": -0.55, "atoms'_Hirshfeld_moments_muB": [0.0], "moment_of_the_cell_muB": 0.0, "work_function_eV": 4.43}}, "free_atom's_unpaired_electrons": {"r²SCAN+rVV10": 1.0, "RPBE": 1.0, "PBEsol": 1.0}, "bulk_metal_cohesive_energy_eV": {"r²SCAN+rVV10": 3.82, "RPBE": 2.46, "PBEsol": 3.73}, "clean_slab_in_r²SCAN+rVV10": {"work_function_eV": 2.51}, "other_runs": "Those of the lone adatom, the clean slab and the other references are in this pair's record of two atoms, and each smaller cluster's in its own.", "notes_on_the_results": {"doubts": ["The lone adatom is only metastable. A separate search found one that stretches or opens a bond of the surface, and is more strongly bound by 0.83 eV in r²SCAN+rVV10 (33% of its binding) and 0.43 eV in RPBE (27% of its binding).", "With 4, 5 and 6 Au a learned potential gave a lower structure that came too near its periodic image, such as an endless chain, so a larger cell may hold a lower and longer shape."]}, "run_times": ["relaxations with a learned potential, and not DFT, 5 runs (126 atoms): 1 to 13 s each on one shared H100.", "search for a cluster's structures on the learned potential PET-MAD-S v1.6.0 (126 atoms): 623 s on 8 vCPUs (AMD EPYC).", "search for a cluster's structures on the learned potential PET-OMat-S v1.0.0 (126 atoms): 666 s on 8 vCPUs (AMD EPYC).", "r²SCAN+rVV10 points of a first look at a cluster, in the DFT code, 10 runs (126 atoms): 116 to 239 s each on 8 vCPUs (AMD EPYC 9755, Intel Xeon).", "r²SCAN+rVV10 points of a first look at a cluster (first steps chosen on PET-MAD-S v1.6.0, corrected to them), in the DFT code, 6 runs (126 atoms): 160 to 209 s each on 8 vCPUs (AMD EPYC 9755).", "r²SCAN+rVV10 points of a first look at a cluster (first steps chosen on PET-OMat-S v1.0.0, corrected to them), in the DFT code, 7 runs (126 atoms): 129 to 216 s each on 8 vCPUs (AMD EPYC 9755, Intel Xeon).", "r²SCAN+rVV10 points that relax a cluster (first steps chosen on PET-OMat-S v1.0.0, corrected to them), in the DFT code (126 atoms): 445 s on 8 vCPUs (AMD EPYC 9755).", "r²SCAN+rVV10 points that relax a cluster, with the search for lower states, in the DFT code, 3 runs (126 atoms): 664 to 1,167 s each on 32 vCPUs (AMD EPYC 9755, Intel Xeon).", "r²SCAN+rVV10 points that relax a cluster, with the search for lower states (first steps chosen on PET-OMat-S v1.0.0, corrected to them), in the DFT code (126 atoms): 859 s on 32 vCPUs (AMD EPYC 9755).", "RPBE points that relax a cluster, with the search for lower states, in the DFT code, 2 runs (126 atoms): 380 to 682 s each on 32 vCPUs (Intel Xeon).", "PBEsol points that relax a cluster, with the search for lower states, in the DFT code, 2 runs (126 atoms): 495 to 513 s each on 32 vCPUs (AMD EPYC 9755).", "r²SCAN+rVV10 single points of a cluster lifted off its slab, with the search for lower states, in the DFT code, 2 runs (6 atoms): 71 to 93 s each on 8 vCPUs (Intel Xeon)."]}